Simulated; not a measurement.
{"formula": "MgGe2O5", "space_group": "P-1", "property": "band gap", "method": {"name": "HSE06, without phonons or spin–orbit coupling, but for the values that name the coupling", "program": "dft"}, "notes": ["HSE06's band edges were sought on its k-mesh, at points where the ground state's bands lie at or near their edges, and where its own levels pointed to a narrower gap. So a place that symmetry doesn't fix is usually taken from those bands, and is only rough.", "Coordinates of k are in the reciprocal axes of the conventional cell."], "caution": "The crystal's structure or ground state is in some doubt; see the notes after the results.", "structure": {"cell": {"a": 5.081, "b": 5.491, "c": 6.727, "alpha": 105.87, "beta": 97.64, "gamma": 111.55}, "sites": [["Mg", "2i", 0.3628, 0.7321, 0.2604], ["Ge", "1a", 0, 0, 0], ["Ge", "1b", 0, 0, 0.5], ["Ge", "2i", 0.3083, 0.678, 0.7593], ["O", "2i", 0.0087, 0.356, 0.1507], ["O", "2i", 0.1215, 0.9542, 0.2504], ["O", "2i", 0.2847, 0.8559, 0.5776], ["O", "2i", 0.3122, 0.359, 0.6218], ["O", "2i", 0.408, 0.1965, 0.0045]], "relaxed_in": "r²SCAN", "starting_structure": "a guess, made by putting other elements into another crystal's structure, and relaxing or resizing it with learned potentials"}, "values": {"band_gap_eV": 4.66, "gap_type": "indirect", "valence_top_at": "near k = (0.12, 0.23, −0.24)", "conduction_bottom_at": "Γ", "least_direct_gap_eV": 4.74, "least_direct_gap_at": "Γ", "band_gap_with_spin_orbit_eV": 4.66}, "ground_state": {"method": "r²SCAN", "program": "dft", "energy_above_hull_meV_per_atom": 33, "band_gap_eV": 3.49, "magnetic_order": "none"}, "notes_on_the_results": {"notes": ["Spin–orbit coupling doesn't change the gap in r²SCAN on this structure, and so is taken not to change HSE06's.", "The remaining notes are on the crystal's structure and ground state.", "Learned potentials relaxed some other structures of this formula and put them higher, and DFT didn't calculate them, so one may still be lower."], "on_the_method": {"known_error": "In our tests on crystals other than halides to which it gave 4 to 6 eV, HSE06 missed 14 measured band gaps by 0.4 eV on average, nearly always too narrow, and 28 edges of absorption by as much, either way."}}, "run_times": {"this_property": ["HSE06 single point with band energies (16 atoms, 48 k-points, bands at 5 k-points): 23 s on 16 vCPUs (AMD EPYC).", "r²SCAN+SOC single point with band energies (16 atoms, 60 k-points, with a search for the band edges over many further k-points): 14 s on 16 vCPUs (AMD EPYC).", "Together these used 9.9 vCPU-minutes.", "Of these, the runs added for a study of the band edges with spin–orbit coupling (methods run: r²SCAN+SOC) used 3.7 vCPU-minutes.", "A calculation may also rest on runs that weren't added for it."]}}